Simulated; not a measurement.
{"material": "Pm-3m LaAlO₃(110) on Fd-3m Ca₂Nb₂O₇(110)", "family": "junctions of semiconductors and insulators", "design": {"substrate": "Ca2Nb2O7", "film": "LaAlO3 Pm-3m", "fit": 1}, "method": "One abrupt interface between two stoichiometric slabs in vacuum, at 0 K, with the film strained to the substrate. Indices are on the axes of each space group's standard setting. Each crystal was relaxed beforehand in r²SCAN+rVV10 in VASP. The learned potential PET-MAD ranked its faces and endings, and with D3 chose the arrangement, and but for magnetic metals and some other magnets set the film's thinning and inner displacements and each slab's far face, which DFT holds as they are. r²SCAN+rVV10 in our DFT code (PAW, 480 eV, dipole correction) relaxed up to 6 Å on each side of the interface, and the same atoms of each slab alone, for up to three pairs of endings. The values are those of the pair with the highest work of separation less the cost of its two cuts, which is the potential's less what the bare slabs gain in DFT. Band edges are those of the unstrained bulk crystals in HSE06, plus any spin–orbit shift from r²SCAN in VASP, lined up by the atoms' potentials in each slab's middle, and followed to the interface along any field there.", "check_against_measurements": {"summary": "The valence offsets were compared with published measurements on 103 pairs, whatever face was measured, and the conduction offsets on 40, many of them derived from measured gaps. They were 0.91 and 0.93 eV off (root mean square). Half of the valence offsets were within 0.38 eV, but 19 missed by over 1 eV, and the worst by 3.9 eV. Sorted afterwards, those with a face that is said to be made neutral by a partly filled plane, or with a warning of a field, did no better than predicting no change, and those with a gap of over 6 eV were about 1.2 eV off. The work and the dipole are unchecked. About a fifth of the library was added after this comparison: most of its magnets, ordered alloys and semimetals, every crystal of over 24 atoms, and those with Pr, Nd or a noble gas.", "properties": {"valence offset": {"bar": "missed, with a mean error in a change of 0.92 eV, against a bar of 0.35 and 1.76 for predicting no change", "least_change_taken_as_resolved": "0.95 eV"}, "conduction offset": {"bar": "missed, with a mean error in a change of 0.70 eV, against a bar of 0.35 and 1.42 for predicting no change", "least_change_taken_as_resolved": "0.95 eV"}}}, "known_limit": "Our DFT code often warns that a k-mesh, which is shifted off Γ, lacks the crystal's symmetry. For 107 bulk crystals with that warning, the HSE06 gaps were within 0.1 eV of VASP's. Its effect on the slabs is untested.", "warnings": ["Nothing tests how far the two crystals would react in time, or whether this interface could be grown. Other faces, endings or oxygen contents can give very different values."], "caution": "Some of these results are doubtful; see the notes after them.", "substrate": {"formula": "Ca2Nb2O7", "space_group": "Fd-3m", "lattice_lengths_A": [10.415, 10.415, 10.415], "face": "(110)", "cells_in_the_ending": 1, "outer_planes_before_relaxing": "O₂, CaNb at 0.4 Å, O₂ at 0.8 Å, Ca₂Nb₂O₆ at 2.3 Å (the cut goes through a plane of O₄, and leaves it partly filled, with O₂)", "on_the_relaxed_bare_face": "each element's outermost atom lies at a depth of 0.0 Å for O, 0.5 Å for Nb and 0.5 Å for Ca", "hse06_gap_eV": 2.93, "r2scan_rvv10_gap_without_spin_orbit_coupling_eV": 2.0, "spin_orbit_coupling_included": true, "bare_ionisation_energy_eV": 6.06, "bare_electron_affinity_eV": 3.14}, "film": {"formula": "LaAlO3", "space_group": "Pm-3m", "lattice_lengths_A": [3.775, 3.775, 3.775], "face": "(110)", "cells_in_the_ending": 1, "outer_planes_before_relaxing": "O, LaAlO at 1.3 Å, O₂ at 2.7 Å (the cut goes through a plane of O₂, and leaves it partly filled, with O)", "on_the_relaxed_bare_face": "each element's outermost atom lies at a depth of 0.0 Å for O, 1.0 Å for La and 1.1 Å for Al", "note": "The lattice lengths are the unstrained crystal's, and the bare levels the strained film's.", "hse06_gap_eV": 4.87, "r2scan_rvv10_gap_without_spin_orbit_coupling_eV": 4.0, "spin_orbit_coupling_included": true, "bare_ionisation_energy_eV": 7.57, "bare_electron_affinity_eV": 2.7}, "fit": "4 cells of LaAlO₃(110) on 1 of Ca₂Nb₂O₇(110), with [001] along [1-10], in 76.7 Å² and 250 atoms; the film is strained by −2.5% and −2.5% in the plane and +1.4% along its normal", "values": {"valence_offset_eV": -0.52, "conduction_offset_eV": 1.42, "work_of_separation_J_per_m2": 0.95, "shortest_distance_across_A": 1.97, "interface_dipole_eV": 0.99, "alignment": "straddling (type I), with the lower conduction edge in Ca₂Nb₂O₇ and the higher valence edge in Ca₂Nb₂O₇"}, "standard_errors": {}, "definitions": {"valence_offset_eV": "The film's valence edge less the substrate's.", "conduction_offset_eV": "The film's conduction edge less the substrate's.", "work_of_separation_J_per_m2": "The energy to part the interface into two relaxed slabs, with the film still strained.", "shortest_distance_across_A": "The shortest distance between an atom of the substrate and one of the film.", "interface_dipole_eV": "How far joining raises the film's levels against the substrate's, from where a common vacuum level puts them."}, "search": ["the learned potential PET-MAD, with D3's dispersion, relaxed 32 placings, and has a work of separation of 1.06 J/m² for this one", "Ca₂Nb₂O₇ ends, before relaxing and in one cell of its face, in O₂, CaNb at 0.4 Å, O₂ at 0.8 Å, Ca₂Nb₂O₆ at 2.3 Å (the cut goes through a plane of O₄, and leaves it partly filled, with O₂)", "LaAlO₃ ends, before relaxing and in one cell of its face, in O, LaAlO at 1.3 Å, O₂ at 2.7 Å (the cut goes through a plane of O₂, and leaves it partly filled, with O)"], "other_endings": [], "bonding": "shortest distance across 1.97 Å (Al–O, the film's atom first); contacts within 1.17 times their covalent radii and 0.7 Å of both atoms' shortest: Al–O 1.3 per nm² at 1.97 Å, O–Nb 1.3 per nm² at 2.03 Å, O–Ca 1.3 per nm² at 2.27 Å, La–O 2.6 per nm² at 2.58–2.65 Å", "structure": {"cell_A": [[7.365, 0.0, 0.0], [0.0, 10.415, 0.0], [0.0, 0.0, 53.76]], "symbols": "O O Ca Nb O O Ca Ca Nb Nb O O O O O O O O O O Ca Ca Nb Nb O O O O Ca Ca Nb Nb O O O O O O O O O O Ca Ca Nb Nb O O O O Ca Ca Nb Nb O O O O O O O O O O Ca Ca Nb Nb O O O O Ca Ca Nb Nb O O O O O O O O O O Ca Ca Nb Nb O O O O Ca Ca Nb Nb O O O O O O O O Ca Nb O O O La Al O O O La Al O O O La Al O O O La Al O O O La Al O O O La Al O O O La Al O O O La Al O O O La Al O O O La Al O O O La Al O O O La Al O O O La Al O O O La Al O O O La Al O O O La Al O O O La Al O O O La Al O O O La Al O O O La Al O O O La Al O O O La Al O O O La Al O O O La Al O O O La Al O O O La Al O O O La Al O O O La Al O O", "substrate_atoms": 110, "positions_from_the_learned_potential_A": [[5.86, 2.87, 7.41], [1.49, 2.87, 7.41], [3.67, 4.01, 7.96], [7.36, 3.79, 7.91], [1.39, 5.42, 8.18], [5.99, 5.42, 8.18], [1.87, 1.32, 9.62], [5.48, 1.32, 9.62], [1.74, 6.42, 9.73], [5.61, 6.42, 9.73], [3.68, 2.78, 9.68], [7.36, 0.31, 9.88], [0.0, 7.29, 9.64], [3.68, 6.15, 9.36], [0.0, 3.28, 9.72], [3.68, 10.12, 9.67], [1.47, 5.23, 11.12], [2.25, 7.93, 10.89], [5.12, 7.93, 10.89], [5.89, 5.23, 11.12], [0.0, 9.17, 11.43], [3.68, 3.81, 11.65], [7.36, 3.81, 11.61], [3.68, 9.24, 11.27], [5.9, 2.68, 11.92], [5.1, 0.07, 11.95], [2.26, 0.07, 11.94], [1.46, 2.67, 11.92], [5.52, 6.51, 13.35], [1.84, 6.51, 13.35], [5.52, 1.3, 13.35], [1.84, 1.3, 13.35], [0.0, 7.81, 13.35], [3.68, 5.21, 13.35], [3.68, 2.01, 13.35], [0.0, 0.6, 13.35], [3.68, 8.41, 13.35], [0.0, 4.61, 13.35], [5.1, 0.0, 14.77], [5.94, 2.6, 14.77], [1.42, 2.6, 14.77], [2.26, 0.0, 14.77], [3.68, 3.91, 15.19], [0.0, 9.11, 15.19], [3.68, 9.11, 15.19], [0.0, 3.91, 15.19], [2.26, 7.81, 15.61], [1.42, 5.21, 15.61], [5.94, 5.21, 15.61], [5.1, 7.81, 15.61], [1.84, 1.3, 17.03], [5.52, 1.3, 17.03], [1.84, 6.51, 17.03], [5.52, 6.51, 17.03], [3.68, 2.6, 17.03], [0.0, 0.0, 17.03], [0.0, 7.22, 17.03], [3.68, 5.8, 17.03], [0.0, 3.2, 17.03], [3.68, 9.82, 17.03], [1.42, 5.21, 18.45], [2.26, 7.81, 18.45], [5.1, 7.81, 18.45], [5.94, 5.21, 18.45], [0.0, 9.11, 18.87], [3.68, 3.91, 18.87], [0.0, 3.91, 18.87], [3.68, 9.11, 18.87], [5.94, 2.6, 19.3], [5.1, 0.0, 19.3], [2.26, 0.0, 19.3], [1.42, 2.6, 19.3], [5.46, 6.66, 20.66], [1.86, 6.62, 20.6], [5.44, 1.27, 20.65], [1.8, 1.23, 20.67], [7.36, 7.88, 20.75], [3.67, 5.28, 20.66], [3.68, 2.07, 20.69], [7.36, 0.65, 20.71], [3.67, 8.49, 20.71], [0.02, 4.63, 20.75], [5.14, 0.07, 22.13], [5.95, 2.63, 22.12], [1.46, 2.66, 22.16], [2.29, 0.09, 22.11], [3.7, 3.83, 22.33], [0.0, 9.21, 22.66], [3.71, 9.27, 22.8], [7.36, 3.78, 22.49], [2.19, 8.0, 23.16], [1.5, 5.26, 22.95], [5.82, 5.25, 22.84], [5.08, 7.92, 23.08], [1.97, 1.42, 24.3], [5.55, 1.32, 24.27], [1.72, 6.5, 24.25], [5.57, 6.37, 24.26], [3.83, 2.83, 24.3], [0.1, 0.34, 24.2], [7.29, 7.27, 24.46], [3.63, 6.28, 24.67], [7.26, 3.4, 24.44], [3.73, 10.14, 24.39], [1.42, 5.48, 25.89], [5.81, 5.17, 25.68], [3.57, 4.26, 25.95], [0.18, 3.94, 26.3], [6.73, 2.62, 27.45], [1.72, 2.81, 26.35], [6.95, 10.4, 46.35], [5.11, 0.92, 45.36], [6.95, 8.92, 45.26], [5.11, 8.6, 45.5], [6.96, 7.45, 44.05], [6.96, 9.99, 43.81], [5.11, 8.76, 42.56], [6.95, 0.97, 42.6], [5.11, 0.98, 42.59], [6.96, 10.11, 41.2], [6.96, 7.5, 41.27], [5.11, 6.17, 39.89], [6.95, 8.77, 39.89], [5.11, 8.77, 39.89], [6.95, 7.47, 38.54], [6.95, 10.08, 38.54], [5.11, 8.77, 37.18], [6.95, 6.17, 37.18], [5.11, 6.17, 37.18], [6.95, 10.08, 35.83], [6.95, 7.47, 35.83], [5.11, 6.17, 34.48], [6.95, 8.77, 34.48], [5.11, 8.77, 34.48], [6.96, 7.49, 33.11], [6.92, 10.11, 33.18], [5.11, 8.79, 31.8], [6.97, 6.17, 31.78], [5.12, 6.21, 31.76], [6.92, 9.95, 30.58], [7.0, 7.41, 30.28], [5.14, 6.13, 29.14], [7.0, 8.91, 29.12], [5.11, 8.56, 28.91], [6.92, 10.28, 27.96], [6.95, 5.19, 46.35], [5.11, 6.12, 45.36], [6.95, 3.71, 45.26], [5.11, 3.39, 45.5], [6.96, 2.24, 44.05], [6.96, 4.78, 43.81], [5.11, 3.55, 42.56], [6.95, 6.18, 42.6], [5.11, 6.19, 42.59], [6.96, 4.91, 41.2], [6.96, 2.29, 41.27], [5.11, 0.96, 39.89], [6.95, 3.57, 39.89], [5.11, 3.57, 39.89], [6.95, 2.27, 38.54], [6.95, 4.87, 38.54], [5.11, 3.57, 37.18], [6.95, 0.96, 37.18], [5.11, 0.96, 37.18], [6.95, 4.87, 35.83], [6.95, 2.27, 35.83], [5.11, 0.96, 34.48], [6.95, 3.57, 34.48], [5.11, 3.57, 34.48], [6.94, 2.29, 33.11], [6.94, 4.9, 33.17], [5.12, 3.53, 31.82], [6.97, 0.95, 31.74], [5.11, 0.99, 31.76], [6.95, 4.81, 30.52], [7.0, 2.19, 30.34], [5.16, 0.95, 28.99], [6.92, 3.59, 29.13], [5.06, 3.5, 29.18], [7.04, 5.08, 27.93], [3.27, 10.4, 46.35], [1.43, 0.92, 45.36], [3.27, 8.92, 45.26], [1.43, 8.6, 45.5], [3.27, 7.45, 44.05], [3.27, 9.99, 43.81], [1.43, 8.76, 42.56], [3.27, 0.97, 42.6], [1.43, 0.98, 42.59], [3.27, 10.11, 41.2], [3.27, 7.5, 41.27], [1.43, 6.17, 39.89], [3.27, 8.77, 39.89], [1.43, 8.77, 39.89], [3.27, 7.47, 38.54], [3.27, 10.08, 38.54], [1.43, 8.77, 37.18], [3.27, 6.17, 37.18], [1.43, 6.17, 37.18], [3.27, 10.08, 35.83], [3.27, 7.47, 35.83], [1.43, 6.17, 34.48], [3.27, 8.77, 34.48], [1.43, 8.77, 34.48], [3.27, 7.51, 33.1], [3.3, 10.12, 33.19], [1.43, 8.81, 31.8], [3.27, 6.18, 31.81], [1.43, 6.19, 31.8], [3.3, 9.94, 30.59], [3.26, 7.4, 30.29], [1.47, 6.13, 29.1], [3.26, 8.96, 29.1], [1.46, 8.58, 28.82], [3.33, 10.41, 27.97], [3.27, 5.19, 46.35], [1.43, 6.12, 45.36], [3.27, 3.71, 45.26], [1.43, 3.39, 45.5], [3.27, 2.24, 44.05], [3.27, 4.78, 43.81], [1.43, 3.55, 42.56], [3.27, 6.18, 42.6], [1.43, 6.19, 42.59], [3.27, 4.91, 41.2], [3.27, 2.29, 41.27], [1.43, 0.96, 39.89], [3.27, 3.57, 39.89], [1.43, 3.57, 39.89], [3.27, 2.27, 38.54], [3.27, 4.87, 38.54], [1.43, 3.57, 37.18], [3.27, 0.96, 37.18], [1.43, 0.96, 37.18], [3.27, 4.87, 35.83], [3.27, 2.27, 35.83], [1.43, 0.96, 34.48], [3.27, 3.57, 34.48], [1.43, 3.57, 34.48], [3.28, 2.31, 33.09], [3.29, 4.94, 33.21], [1.4, 3.5, 31.77], [3.25, 0.96, 31.73], [1.43, 0.94, 31.92], [3.25, 4.8, 30.64], [3.21, 2.18, 30.32], [1.37, 1.13, 28.18], [3.26, 3.69, 29.27], [1.45, 3.54, 29.08], [3.35, 5.09, 28.05]], "relaxed_positions_A": [[5.86, 2.87, 7.41], [1.49, 2.87, 7.41], [3.67, 4.01, 7.96], [7.36, 3.79, 7.91], [1.39, 5.42, 8.18], [5.99, 5.42, 8.18], [1.87, 1.32, 9.62], [5.48, 1.32, 9.62], [1.74, 6.42, 9.73], [5.61, 6.42, 9.73], [3.68, 2.78, 9.68], [7.36, 0.31, 9.88], [0.0, 7.29, 9.64], [3.68, 6.15, 9.36], [0.0, 3.28, 9.72], [3.68, 10.12, 9.67], [1.47, 5.23, 11.12], [2.25, 7.93, 10.89], [5.12, 7.93, 10.89], [5.89, 5.23, 11.12], [0.0, 9.17, 11.43], [3.68, 3.81, 11.65], [7.36, 3.81, 11.61], [3.68, 9.24, 11.27], [5.9, 2.68, 11.92], [5.1, 0.07, 11.95], [2.26, 0.07, 11.94], [1.46, 2.67, 11.92], [5.52, 6.51, 13.35], [1.84, 6.51, 13.35], [5.52, 1.3, 13.35], [1.84, 1.3, 13.35], [0.0, 7.81, 13.35], [3.68, 5.21, 13.35], [3.68, 2.01, 13.35], [0.0, 0.6, 13.35], [3.68, 8.41, 13.35], [0.0, 4.61, 13.35], [5.1, 0.0, 14.77], [5.94, 2.6, 14.77], [1.42, 2.6, 14.77], [2.26, 0.0, 14.77], [3.68, 3.91, 15.19], [0.0, 9.11, 15.19], [3.68, 9.11, 15.19], [0.0, 3.91, 15.19], [2.26, 7.81, 15.61], [1.42, 5.21, 15.61], [5.94, 5.21, 15.61], [5.1, 7.81, 15.61], [1.84, 1.3, 17.03], [5.52, 1.3, 17.03], [1.84, 6.51, 17.03], [5.52, 6.51, 17.03], [3.68, 2.6, 17.03], [0.0, 0.0, 17.03], [0.0, 7.22, 17.03], [3.68, 5.8, 17.03], [0.0, 3.2, 17.03], [3.68, 9.82, 17.03], [1.42, 5.21, 18.45], [2.26, 7.81, 18.45], [5.1, 7.81, 18.45], [5.94, 5.21, 18.45], [0.0, 9.11, 18.87], [3.68, 3.91, 18.87], [0.0, 3.91, 18.87], [3.68, 9.11, 18.87], [5.94, 2.6, 19.3], [5.1, 0.0, 19.3], [2.26, 0.0, 19.3], [1.42, 2.6, 19.3], [5.46, 6.65, 20.69], [1.86, 6.61, 20.63], [5.44, 1.27, 20.67], [1.8, 1.23, 20.68], [7.37, 7.86, 20.73], [3.67, 5.27, 20.66], [3.68, 2.06, 20.68], [7.36, 0.63, 20.69], [3.67, 8.48, 20.7], [0.02, 4.61, 20.74], [5.13, 0.06, 22.12], [5.94, 2.63, 22.12], [1.46, 2.65, 22.16], [2.3, 0.07, 22.1], [3.7, 3.83, 22.34], [0.0, 9.19, 22.64], [3.71, 9.23, 22.81], [7.35, 3.78, 22.52], [2.18, 7.98, 23.12], [1.5, 5.25, 22.96], [5.84, 5.25, 22.85], [5.1, 7.9, 23.04], [1.96, 1.41, 24.33], [5.55, 1.31, 24.28], [1.72, 6.5, 24.28], [5.57, 6.37, 24.28], [3.82, 2.82, 24.3], [0.09, 0.34, 24.14], [7.29, 7.27, 24.47], [3.64, 6.32, 24.69], [7.27, 3.38, 24.43], [3.72, 10.1, 24.39], [1.42, 5.44, 25.85], [5.81, 5.13, 25.64], [3.56, 4.25, 25.96], [0.17, 3.89, 26.34], [6.7, 2.6, 27.45], [1.71, 2.78, 26.37], [6.93, 10.4, 46.4], [5.09, 0.92, 45.4], [6.93, 8.92, 45.31], [5.09, 8.6, 45.54], [6.93, 7.45, 44.09], [6.93, 9.99, 43.86], [5.09, 8.76, 42.6], [6.93, 0.97, 42.65], [5.09, 0.98, 42.64], [6.93, 10.12, 41.24], [6.93, 7.5, 41.31], [5.09, 6.17, 39.93], [6.93, 8.78, 39.93], [5.09, 8.78, 39.93], [6.93, 7.48, 38.58], [6.93, 10.08, 38.58], [5.09, 8.78, 37.23], [6.93, 6.17, 37.23], [5.09, 6.17, 37.23], [6.93, 10.08, 35.88], [6.93, 7.48, 35.88], [5.09, 6.17, 34.52], [6.93, 8.78, 34.52], [5.09, 8.78, 34.52], [6.94, 7.5, 33.13], [6.9, 10.11, 33.2], [5.09, 8.8, 31.85], [6.94, 6.17, 31.81], [5.1, 6.22, 31.77], [6.9, 9.96, 30.58], [6.98, 7.43, 30.29], [5.11, 6.15, 29.17], [6.97, 8.92, 29.13], [5.08, 8.57, 28.93], [6.89, 10.27, 27.96], [6.93, 5.2, 46.4], [5.09, 6.13, 45.4], [6.93, 3.71, 45.31], [5.09, 3.4, 45.54], [6.93, 2.24, 44.09], [6.93, 4.79, 43.86], [5.09, 3.55, 42.6], [6.93, 6.18, 42.65], [5.09, 6.19, 42.64], [6.93, 4.91, 41.24], [6.93, 2.3, 41.31], [5.09, 0.97, 39.93], [6.93, 3.57, 39.93], [5.09, 3.57, 39.93], [6.93, 2.27, 38.58], [6.93, 4.87, 38.58], [5.09, 3.57, 37.23], [6.93, 0.97, 37.23], [5.09, 0.97, 37.23], [6.93, 4.87, 35.88], [6.93, 2.27, 35.88], [5.09, 0.97, 34.52], [6.93, 3.57, 34.52], [5.09, 3.57, 34.52], [6.92, 2.3, 33.13], [6.92, 4.9, 33.19], [5.09, 3.54, 31.86], [6.95, 0.96, 31.77], [5.09, 1.01, 31.76], [6.92, 4.82, 30.52], [7.0, 2.2, 30.35], [5.14, 0.95, 29.04], [6.9, 3.59, 29.14], [5.04, 3.5, 29.18], [7.02, 5.07, 27.9], [3.25, 10.4, 46.4], [1.41, 0.92, 45.4], [3.25, 8.92, 45.31], [1.41, 8.6, 45.54], [3.25, 7.45, 44.09], [3.25, 9.99, 43.86], [1.41, 8.76, 42.6], [3.25, 0.97, 42.65], [1.41, 0.98, 42.64], [3.25, 10.12, 41.24], [3.25, 7.5, 41.31], [1.41, 6.17, 39.93], [3.25, 8.78, 39.93], [1.41, 8.78, 39.93], [3.25, 7.48, 38.58], [3.25, 10.08, 38.58], [1.41, 8.78, 37.23], [3.25, 6.17, 37.23], [1.41, 6.17, 37.23], [3.25, 10.08, 35.88], [3.25, 7.48, 35.88], [1.41, 6.17, 34.52], [3.25, 8.78, 34.52], [1.41, 8.78, 34.52], [3.24, 7.52, 33.12], [3.28, 10.12, 33.21], [1.41, 8.81, 31.83], [3.24, 6.19, 31.84], [1.4, 6.19, 31.81], [3.29, 9.95, 30.6], [3.23, 7.41, 30.3], [1.45, 6.15, 29.13], [3.24, 8.96, 29.12], [1.44, 8.6, 28.84], [3.31, 10.4, 27.98], [3.25, 5.2, 46.4], [1.41, 6.13, 45.4], [3.25, 3.71, 45.31], [1.41, 3.4, 45.54], [3.25, 2.24, 44.09], [3.25, 4.79, 43.86], [1.41, 3.55, 42.6], [3.25, 6.18, 42.65], [1.41, 6.19, 42.64], [3.25, 4.91, 41.24], [3.25, 2.3, 41.31], [1.41, 0.97, 39.93], [3.25, 3.57, 39.93], [1.41, 3.57, 39.93], [3.25, 2.27, 38.58], [3.25, 4.87, 38.58], [1.41, 3.57, 37.23], [3.25, 0.97, 37.23], [1.41, 0.97, 37.23], [3.25, 4.87, 35.88], [3.25, 2.27, 35.88], [1.41, 0.97, 34.52], [3.25, 3.57, 34.52], [1.41, 3.57, 34.52], [3.26, 2.32, 33.11], [3.27, 4.93, 33.23], [1.39, 3.5, 31.8], [3.23, 0.96, 31.76], [1.41, 0.94, 31.93], [3.22, 4.81, 30.65], [3.17, 2.18, 30.32], [1.35, 1.1, 28.29], [3.23, 3.7, 29.27], [1.42, 3.55, 29.06], [3.33, 5.1, 28.05]], "largest_force_eV_per_A": 0.078}, "notes_on_the_results": {"warnings": ["Ca₂Nb₂O₇'s bare levels, and so the dipole, are those of its partly filled plane, and may be far from a real surface's. So may the line-up, where the crystals hardly bond.", "In the slab of LaAlO₃, the elements' potentials have shifted from the bulk's by amounts that differ by 0.30 eV, and their mean places its edges.", "LaAlO₃'s bare levels, and so the dipole, are those of its partly filled plane, and may be far from a real surface's. So may the line-up, where the crystals hardly bond."]}, "run_times": ["structure search with the learned potential PET-MAD and D3 (250 atoms): 541 s on 16 vCPUs (AMD EPYC).", "r²SCAN+rVV10 potentials and edges of a bulk crystal in our DFT code, 2 runs (5 to 22 atoms): 4 to 12 s each on 16 vCPUs (AMD EPYC).", "HSE06 band edges of a bulk crystal in our DFT code (22 atoms): 11 s on 60 vCPUs (AMD EPYC).", "HSE06 band edges of a bulk crystal in our DFT code (5 atoms): 5 s on 16 vCPUs (AMD EPYC).", "r²SCAN+rVV10 relaxation of a slab in our DFT code, 3 runs (110 to 250 atoms): 95 to 979 s each on 16 vCPUs (Intel Xeon).", "r²SCAN+rVV10 single point of a slab in our DFT code, 3 runs (110 to 250 atoms): 80 to 321 s each on 16 vCPUs (Intel Xeon)."]}